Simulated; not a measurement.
{"title": "Ordered monolayers of R–SO₃H (R = dodecyl) on bare monoclinic HfO₂(-111)", "method": "Plane-wave PAW DFT in VASP 6.6.1, at 0 K with no vibrations. rev-vdW-DF2 relaxed the structures, and r²SCAN+rVV10, optB88-vdW and BEEF-vdW are single points on those. The three vdW-DFs use VASP's recommended PAW datasets at 500 eV, and r²SCAN+rVV10 harder ones at 600 eV. The single points have real-space projectors, a dipole correction and on a metal a finer mesh of k-points than the relaxations. Smearing is Gaussian, of 0.15 eV on a metal and otherwise 0.03, and energies are extrapolated to none. At each density, rigid molecules with extended chains were packed from random starts, the learned potential PET-MAD-S with D3 relaxed and varied the best of those, and DFT relaxed the lowest few. The free molecule is the lowest of up to four conformers, with its chain extended. A second search on the potential began from the lowest arrangements of the heads and their protons that it had found with ethyl tails.", "known_errors": "This kind of calculation missed our marks against measured monolayers, each of which was compared at its measured density, or else at the one with the lowest energy per molecule. For 33 layers the change of work function was off by 0.5 to 0.6 eV (69 to 87%, by the functional), mostly too negative, which is about as poor as guessing one value. Only 8 of those were measured from a clean face, and there rev-vdW-DF2 was off by 0.4 eV (56%). The tilts of 22 were off by 23° (109%), mostly too large. The thicknesses of 13 were off by 18%, and the densities of 18 by 19%, both mostly too small. The energies are unchecked. A second, harder search of 55 random layers found a packing over 0.1 eV lower for 3 of them, by up to 0.3 eV (16%). It moved their changes of work function, which depend strongly on the packing, by about 0.14 eV (12%) on average, and by up to 1.6 eV. Finer k-points moved 16 layers' energies by at most 0.02 eV (0.3% on average). The layer is a perfect crystal with at most three molecules in its cell, on a flat face. So small a cell can space the heads unevenly, which overstates a layer's crowding. A real layer has disordered chains, domains and pinholes, and may rebuild the face, as thiolates do on Cu, Ag and Au by binding adatoms. The search started from the stated form of the head, with acidic protons free to move, so another form may be lower. No barrier to forming the layer, or to its falling apart, was calculated. The energies leave out the entropy that a gas loses on binding, and any solvent, so they don't by themselves say which density forms. ", "face": {"name": "bare monoclinic HfO₂(-111)", "made": "The slab was cut from the bulk crystal, with 3 trilayers, of which the lowest is held. Its back is bare and relaxed. It keeps the lattice constants of r²SCAN+rVV10, and was relaxed again in each layer's own cell."}, "molecule": {"formula": "C₁₂H₂₆O₃S", "smiles": "OS(=O)(=O)CCCCCCCCCCCC", "R": "dodecyl"}, "equation": "R–SO₃H → RSO₃* + H*", "notation": "* marks what is on the face, and a negative energy is downhill from the clean face and the gas. The H* is on one of the face's anions. A tilt is from the face's normal, and the thickness runs from the clean face's highest atom to each molecule's highest, both other than H, and is averaged over the cell's molecules. The change of work function is that of the vacuum level over the face, against that under the slab. It leaves out band bending.", "layers": [{"molecules_per_nm²": 4.58, "area_per_molecule_Å²": 21.8, "molecules_in_the_cell": 2, "k_points": "3×3", "energy_of_the_equation_per_molecule_eV": {"rev-vdW-DF2": -3.19, "r²SCAN+rVV10": -3.52, "optB88-vdW": -3.73, "BEEF-vdW": -2.39}, "energy_per_area_in_rev-vdW-DF2_eV_per_nm²": -14.6, "change_of_work_function_eV": {"rev-vdW-DF2": -0.72, "r²SCAN+rVV10": -0.64, "optB88-vdW": -0.71, "BEEF-vdW": -0.58}, "tilt_of_each_tail_degrees": [39, 37], "thickness_Å": 14.5, "gauche_bonds_within_the_cell's_tails": 0, "each_molecule's_bonds_to_the_face_Å": ["O–Hf 2.08", "O–Hf 2.16, O–Hf 2.29"], "packings_relaxed_with_the_potential": 479, "DFT's_other_packings_above_it_eV_per_molecule": [0.1]}, {"molecules_per_nm²": 2.29, "area_per_molecule_Å²": 43.7, "molecules_in_the_cell": 1, "k_points": "3×3", "energy_of_the_equation_per_molecule_eV": {"rev-vdW-DF2": -4.06, "r²SCAN+rVV10": -4.42, "optB88-vdW": -4.59, "BEEF-vdW": -3.44}, "energy_per_area_in_rev-vdW-DF2_eV_per_nm²": -9.3, "change_of_work_function_eV": {"rev-vdW-DF2": -1.32, "r²SCAN+rVV10": -1.3, "optB88-vdW": -1.32, "BEEF-vdW": -1.23}, "tilt_of_each_tail_degrees": [67], "thickness_Å": 8.0, "gauche_bonds_within_the_cell's_tails": 0, "each_molecule's_bonds_to_the_face_Å": ["O–Hf 2.20, O–Hf 2.22"], "packings_relaxed_with_the_potential": 239, "DFT's_other_packings_above_it_eV_per_molecule": [0.05, 0.11]}], "between_the_densities": {"molecules_per_nm²_with_the_lowest_energy_per_molecule": {"rev-vdW-DF2": 2.29, "r²SCAN+rVV10": 2.29, "optB88-vdW": 2.29, "BEEF-vdW": 2.29}, "one_density_is_within_0.05_eV_of_the_lowest_in_every_method": true, "energy_of_each_added_molecule_eV": {"from 2.29 to 4.58 per nm²": {"rev-vdW-DF2": -2.3, "r²SCAN+rVV10": -2.6, "optB88-vdW": -2.9, "BEEF-vdW": -1.3}}, "note": "An added molecule's energy is a small difference between two layers, which magnifies their errors several times."}, "structure_of_one_layer": {"molecules_per_nm²": 4.58, "cell_Å": [[6.265, 3.678, 0.0], [-5.605, 3.678, 0.0], [0.0, 0.0, 48.0]], "atoms_Å": ["O -3.95 3.17 1.00 held", "O 4.99 4.09 1.45 held", "O -1.22 4.18 1.55 held", "Hf -2.43 2.31 1.90 held", "O 2.56 4.31 1.95 held", "Hf 3.79 2.56 2.16 held", "Hf 0.65 3.77 2.45 held", "O 1.77 1.99 2.14 held", "Hf -5.03 3.99 2.42 held", "O 0.22 5.78 2.94 held", "O -0.57 2.21 3.15 held", "O -3.36 3.06 3.49 held", "O 3.72 2.88 4.13", "O 1.03 3.83 4.51", "O 0.24 0.27 4.74", "Hf -0.12 5.70 5.05", "O -1.38 4.10 5.27", "Hf -0.28 2.25 5.30", "Hf -3.34 3.48 5.49", "O -2.23 1.67 5.51", "Hf 2.79 3.78 5.74", "O 1.80 1.81 6.08", "O 1.62 5.60 6.26", "O 4.51 2.94 6.60", "O -0.30 2.58 7.35", "O -3.02 3.43 7.68", "O 2.48 3.73 7.85", "Hf 1.44 1.68 8.18", "O -5.40 3.78 8.51", "Hf 1.93 5.64 8.45", "Hf 4.47 3.16 8.63", "O -0.00 5.08 8.50", "Hf -1.24 3.56 8.93", "O -2.30 1.52 9.40", "O -2.39 5.34 9.19", "O 0.55 2.72 9.73", "O -1.59 3.66 10.98", "S -1.53 3.18 12.42", "O -0.16 3.09 12.90", "O -2.33 1.96 12.54", "C -2.35 4.53 13.25", "C -2.40 4.42 14.76", "C -3.16 5.63 15.30", "C -3.24 5.71 16.82", "C -4.00 6.95 17.27", "C -4.10 7.11 18.79", "C -4.87 8.36 19.20", "C -4.99 8.54 20.71", "C -5.75 9.80 21.11", "C -5.87 10.00 22.62", "C -6.62 11.28 22.99", "C -6.76 11.50 24.50", "H -1.81 5.43 12.91", "H -3.35 4.57 12.80", "H -1.38 4.37 15.18", "H -2.90 3.48 15.06", "H -4.17 5.65 14.87", "H -2.67 6.55 14.92", "H -3.74 4.80 17.22", "H -2.22 5.71 17.25", "H -5.02 6.93 16.84", "H -3.51 7.85 16.85", "H -3.09 7.14 19.23", "H -4.59 6.21 19.22", "H -5.89 8.33 18.76", "H -4.39 9.25 18.76", "H -5.48 7.65 21.15", "H -3.97 8.57 21.15", "H -6.76 9.78 20.66", "H -5.25 10.69 20.66", "H -6.38 9.13 23.07", "H -4.86 10.03 23.07", "H -6.11 12.15 22.54", "H -7.63 11.25 22.53", "H -5.77 11.57 24.98", "H -7.30 12.43 24.72", "H -7.30 10.67 24.98", "O 1.00 -1.67 10.60", "S 0.18 -0.66 11.37", "O -1.21 -0.65 10.84", "O 0.82 0.64 11.36", "C 0.16 -1.21 13.07", "C -0.53 -0.15 13.93", "C -0.45 -0.33 15.45", "C -1.16 0.86 16.12", "C -1.19 0.88 17.65", "C -1.94 2.11 18.17", "C -2.01 2.23 19.70", "C -2.78 3.48 20.15", "C -2.88 3.64 21.67", "C -3.64 4.90 22.09", "C -3.75 5.08 23.61", "C -4.50 6.35 24.01", "H -0.29 -2.22 13.09", "H 1.24 -1.33 13.30", "H -1.59 -0.08 13.63", "H -0.11 0.83 13.68", "H 0.61 -0.37 15.78", "H -0.91 -1.28 15.77", "H -0.69 1.79 15.75", "H -2.20 0.90 15.74", "H -0.15 0.88 18.05", "H -1.66 -0.04 18.04", "H -2.96 2.11 17.76", "H -1.46 3.02 17.76", "H -0.99 2.25 20.12", "H -2.50 1.33 20.12", "H -2.29 4.38 19.72", "H -3.80 3.46 19.72", "H -1.86 3.66 22.11", "H -3.37 2.75 22.11", "H -3.15 5.79 21.65", "H -4.66 4.87 21.66", "H -4.25 4.19 24.05", "H -2.73 5.09 24.05", "H -5.53 6.34 23.62", "H -4.57 6.45 25.11", "H -4.01 7.25 23.62", "H 0.63 2.36 10.64", "H -2.35 1.49 10.40"]}, "run_times": ["rev-vdW-DF2 relaxation of a molecule in VASP, with the learned potential PET-MAD-S choosing the steps, 3 runs (42 atoms): 428 to 532 s each on 32 vCPUs (AMD EPYC, Intel Xeon).", "single points of a molecule in VASP, in rev-vdW-DF2, optB88-vdW, BEEF-vdW (42 atoms): 502 s on 32 vCPUs (AMD EPYC).", "single points of a molecule in VASP, in r²SCAN+rVV10 (42 atoms): 347 s on 32 vCPUs (AMD EPYC).", "search over packings with the learned potential PET-MAD-S and D3, 6 runs (60 to 120 atoms): 395 to 1,838 s each on 32 vCPUs (AMD EPYC, Intel Xeon).", "rev-vdW-DF2 relaxation in VASP, with the learned potential PET-MAD-S choosing the steps, 5 runs (78 to 120 atoms): 506 to 3,454 s each on 32 vCPUs (AMD EPYC, Intel Xeon).", "rev-vdW-DF2 relaxation in VASP, with the learned potential PET-MAD-S choosing the steps, 3 runs (36 atoms): 862 to 1,447 s each on 16 vCPUs (AMD EPYC).", "single points in VASP, in rev-vdW-DF2, optB88-vdW, BEEF-vdW, 2 runs (78 to 120 atoms): 874 to 1,029 s each on 32 vCPUs (AMD EPYC).", "single points in VASP, in r²SCAN+rVV10, 3 runs (36 to 120 atoms): 629 to 1,213 s each on 32 vCPUs (AMD EPYC).", "single points in VASP, in rev-vdW-DF2, with spin, 2 runs (78 to 120 atoms): 486 to 739 s each on 32 vCPUs (AMD EPYC).", "single points in VASP, in rev-vdW-DF2, optB88-vdW, BEEF-vdW (36 atoms): 883 s on 16 vCPUs (Intel Xeon).", "search over packings with the learned potential PET-MAD-S and D3, 6 runs (48 to 78 atoms): 211 to 549 s each on 16 vCPUs (AMD EPYC, Intel Xeon)."]}